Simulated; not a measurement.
{"subject": "Segregation of Cl to the Σ9 (111)/(-1-15)[1-10] asymmetric tilt boundary of Cu (fcc)", "series": ["Guests at the Σ9 (111)/(-1-15)[1-10] asymmetric tilt boundary of Cu (fcc), in which the guest changes", "Cl at the grain boundaries of Cu (fcc), in which the boundary changes", "Cl at the Σ9 (111)/(-1-15)[1-10] asymmetric tilt boundary of fcc metals, in which the host changes"], "method": "Plane-wave PAW r²SCAN, at a cutoff of 450 eV, with no spin–orbit coupling, zero-point energy or entropy. The periodic cell has 216 sites and one guest for every 1.00 nm² of the boundary, 7.6 Å from its images. Its size is fixed, and its second boundary, whose atoms are held, is 13.3 Å away. The learned potential PET-MAD proposed forms at the boundary from 90 starts. r²SCAN relaxed 8 of those forms, mostly the likeliest to be lowest. The perfect crystal, in a cell of 108 sites, was searched likewise. The starts had the guest both on sites and in holes, and an atom that it replaces goes to the perfect crystal. A guest beside a vacancy wasn't tried, and a large one may lie lower there. Relaxations ran to 0.015 eV/Å, looser than the program's default, on 3 k-points with a Gaussian smearing of 0.25 eV. Each energy is a single point on 24 k-points, at a smearing of 0.15 eV, with a search for lower electronic states, extrapolated to no smearing. In those the program solves a few k-points and interpolates to the rest, which isn't its default, and the search's trials take a coarser mesh. The other cells' meshes are about as dense. The other methods are such single points on r²SCAN's lowest structures, scaled to their own volume of Cu: PBEsol (390 eV, lengths × 0.9964) and RPBE (390 eV, lengths × 1.0269). Neighbours are an element's atoms up to 1.25 times as far as its nearest. A segregation energy is a form's energy less that of the guest's lowest form in the perfect crystal, so a negative one means that the boundary binds it. Whether the guest would dissolve or precipitate isn't tested.", "known_errors": "In our tests on 14 cases in metals, twice the area moved the lowest segregation energy by 0.04 eV on average (6% of the mean size, and at most 0.20 eV), and the change in the work of separation by 0.05 eV on average (5% of the mean size, and at most 0.39 eV). Harder searches on other potentials found a form over 0.05 eV lower, in the bulk or at the boundary, in none of 40 random cases, and on the faces in 1 of 40.", "lab_check": "This sort missed its lab check, of segregation energies in metals. Differences between guests' enthalpies in one metal were off by 0.43 eV, or 139% of their measured size. The median of three of our higher-energy boundaries stood for a polycrystal. Ours is the lowest site's energy at 0 K, while a measurement is made hot, and averages over many sites.", "clean_boundary": {"method": "r²SCAN", "crystal": "fcc", "sigma": 9, "disorientation_deg": 38.94, "energy_J_m2": 0.731, "excess_volume_A": 0.14, "work_of_separation_J_m2": 2.71, "roomiest_hole_radius_A": 1.91, "roomiest_hole_radius_in_the_bulk_A": 1.79, "repeat_in_coincidence_cells": 2, "found_by": "A search of 11,649 trials on interatomic potentials, ranked by the learned PET-MAD, varied the grains' slide, the boundary's number of atoms and its repeat, at the crystal's composition. r²SCAN relaxed the lowest candidates, and this is the lowest of those that ended soundly, or the simplest that ties with it. Another form lies within 3% of its energy. A candidate whose thin grains transformed to their middles fell lower, so this form is metastable in this cell."}, "in_the_perfect_crystal": [{"form": "in place of Cu", "r²SCAN": {"site_without_the_guest": {"neighbours": "12 Cu at a mean 2.53 Å", "Voronoi_volume_A3": 11.4}, "guest_to_neighbours_A": {"Cu": [2.61, 2.61, 2.61, 2.61, 2.61, 2.61, 2.61, 2.61, 2.61, 2.61, 2.61, 2.62]}, "guest_Voronoi_volume_A3": 12.6, "largest_move_of_the_host_A": 0.09, "guest_Bader_charge_e": -0.61}}], "at_the_boundary": [{"form": "in place of Cu, 1.6 Å from the plane", "such_places_per_nm2": 3.01, "r²SCAN": {"site_without_the_guest": {"neighbours": "11 Cu at a mean 2.52 Å", "Voronoi_volume_A3": 11.8}, "guest_off_that_site_A": 0.78, "guest_to_neighbours_A": {"Cu": [2.43, 2.43, 2.44, 2.44, 2.44, 2.66, 2.67, 2.94]}, "guest_Voronoi_volume_A3": 13.9, "largest_move_of_the_host_A": 0.63, "guest_Bader_charge_e": -0.63, "segregation_energy_eV": -0.75}}, {"form": "in place of Cu, 0.3 Å from the plane", "such_places_per_nm2": 3.01, "r²SCAN": {"site_without_the_guest": {"neighbours": "11 Cu at a mean 2.52 Å", "Voronoi_volume_A3": 11.8}, "guest_off_that_site_A": 0.64, "guest_to_neighbours_A": {"Cu": [2.34, 2.4, 2.41, 2.41, 2.64, 2.67, 2.86, 2.87]}, "guest_Voronoi_volume_A3": 14.0, "largest_move_of_the_host_A": 0.38, "guest_Bader_charge_e": -0.61, "segregation_energy_eV": -0.74}}, {"form": "in place of Cu, 0.5 Å from the plane", "such_places_per_nm2": 3.01, "r²SCAN": {"site_without_the_guest": {"neighbours": "11 Cu at a mean 2.51 Å", "Voronoi_volume_A3": 11.6}, "guest_off_that_site_A": 0.65, "guest_to_neighbours_A": {"Cu": [2.33, 2.4, 2.42, 2.48, 2.6, 2.67, 2.84, 2.86]}, "guest_Voronoi_volume_A3": 13.9, "largest_move_of_the_host_A": 0.53, "guest_Bader_charge_e": -0.61, "segregation_energy_eV": -0.71}}, {"form": "in place of Cu, 1.1 Å from the plane (the roomiest site)", "such_places_per_nm2": 3.01, "r²SCAN": {"site_without_the_guest": {"neighbours": "13 Cu at a mean 2.64 Å", "Voronoi_volume_A3": 12.6}, "guest_off_that_site_A": 0.32, "guest_to_neighbours_A": {"Cu": [2.45, 2.45, 2.55, 2.55, 2.61, 2.61, 2.83, 2.83, 2.95, 2.95, 3.04]}, "guest_Voronoi_volume_A3": 14.2, "largest_move_of_the_host_A": 0.28, "guest_Bader_charge_e": -0.6, "segregation_energy_eV": -0.67}}, {"form": "in place of Cu, 0.6 Å from the plane", "such_places_per_nm2": 3.01, "r²SCAN": {"site_without_the_guest": {"neighbours": "13 Cu at a mean 2.63 Å", "Voronoi_volume_A3": 12.3}, "guest_off_that_site_A": 0.61, "guest_to_neighbours_A": {"Cu": [2.34, 2.48, 2.49, 2.59, 2.6, 2.61, 2.66, 2.69]}, "guest_Voronoi_volume_A3": 13.8, "largest_move_of_the_host_A": 0.32, "guest_Bader_charge_e": -0.6, "segregation_energy_eV": -0.66}}, {"form": "in place of Cu, 0.3 Å from the plane", "such_places_per_nm2": 3.01, "r²SCAN": {"site_without_the_guest": {"neighbours": "10 Cu at a mean 2.47 Å", "Voronoi_volume_A3": 11.6}, "guest_to_neighbours_A": {"Cu": [2.41, 2.41, 2.47, 2.48, 2.49, 2.5, 2.59, 2.6, 2.82, 2.83]}, "guest_Voronoi_volume_A3": 12.7, "largest_move_of_the_host_A": 0.16, "guest_Bader_charge_e": -0.62, "segregation_energy_eV": -0.61}}, {"form": "in place of Cu, 0.4 Å from the plane (the tightest site)", "such_places_per_nm2": 3.01, "r²SCAN": {"site_without_the_guest": {"neighbours": "11 Cu at a mean 2.47 Å", "Voronoi_volume_A3": 11.0}, "guest_off_that_site_A": 0.34, "guest_to_neighbours_A": {"Cu": [2.36, 2.36, 2.4, 2.41, 2.57, 2.58, 2.6, 2.6, 2.72, 2.92, 2.93]}, "guest_Voronoi_volume_A3": 12.3, "largest_move_of_the_host_A": 0.18, "guest_Bader_charge_e": -0.63, "segregation_energy_eV": -0.18}}], "lowest_form": {"segregation_energy_eV": {"r²SCAN": -0.75, "PBEsol": -0.6, "RPBE": -0.62}, "agreement": "The methods agree on the sign. In r²SCAN, PBEsol and RPBE the boundary binds the guest. They span 0.15 eV, or 20% of the largest."}, "cohesion": {"method": "The cell is parted at the weakest cut that was found for the clean boundary (others may be as weak) by 13 Å of vacuum, with a dipole correction, and relaxed. The change in the work of separation is the guest's energy on the faces less that in its lowest form at the boundary (Rice and Wang's measure), so a positive one strengthens it and a negative one embrittles it. This is ideal brittle parting, with no plasticity, and it matters only as far as the guest gathers there. r²SCAN relaxed 5 of the potential's forms on the faces.", "lab_check": "This sort passed its lab check, of the sign of a guest's effect on cohesion in metals. Most of those measurements are loose, and the size of the change is unchecked.", "with_the_guest_in_its_lowest_form_on_or_just_under_either_face": {"form": "added, 2.0 Å beyond the outermost plane of a face", "r²SCAN": {"guest_to_neighbours_A": {"Cu": [2.24, 2.24]}, "largest_move_of_the_host_A": 0.17, "guest_Bader_charge_e": -0.57, "change_in_work_function_eV": 0.42, "segregation_energy_eV": -4.1}, "change_in_work_of_separation_eV_per_guest": {"r²SCAN": -3.34, "PBEsol": -3.24, "RPBE": -3.13}, "at_this_coverage": {"r²SCAN": {"J_m2": -0.54, "percent_of_the_clean_work": -19.8}}, "agreement": "The methods agree on the sign. In r²SCAN, PBEsol and RPBE it lowers the work of separation of the boundary. They span 0.21 eV, or 6% of the largest."}, "with_the_guest_left_where_that_cut_finds_it": {"form": "1.8 Å beyond the outermost plane of a face, with one Cu site left empty 2.3 Å away", "r²SCAN": {"site_without_the_guest": {"neighbours": "9 Cu at a mean 2.52 Å"}, "guest_off_that_site_A": 2.33, "guest_to_neighbours_A": {"Cu": [2.26, 2.26]}, "largest_move_of_the_host_A": 0.11, "guest_Bader_charge_e": -0.57, "change_in_work_function_eV": 0.14, "segregation_energy_eV": -3.14}, "change_in_work_of_separation_eV_per_guest": {"r²SCAN": -2.38, "PBEsol": -2.22, "RPBE": -2.29}, "at_this_coverage": {"r²SCAN": {"J_m2": -0.38, "percent_of_the_clean_work": -14.1}}, "agreement": "The methods agree on the sign. In r²SCAN, PBEsol and RPBE it lowers the work of this parting, which isn't the easiest. They span 0.16 eV, or 7% of the largest."}}, "structure": {"about": "The lowest form at the boundary, relaxed in r²SCAN, in Å, from the guest outwards. The boundary is normal to z.", "cell": [[7.585, 0.0, 0.0], [0.0, 13.138, 0.0], [0.0, 6.147, 25.054]], "atoms": "Cl 0.00 0.00 0.00; Cu 0.00 0.04 2.43; Cu -1.34 1.80 0.94; Cu 1.33 1.80 0.95; Cu 1.29 -0.07 -2.07; Cu -1.29 -0.07 -2.07; Cu 2.56 -0.72 0.06; Cu -2.57 -0.72 0.07; Cu 0.00 2.15 -2.00; Cu 0.00 -2.29 -2.08; Cu 0.00 -2.51 1.98; Cu 1.27 -2.94 -0.05; Cu -1.27 -2.94 -0.05; Cu -2.56 0.07 2.37; Cu 2.56 0.07 2.37; Cu 0.00 3.67 -0.08; Cu 2.52 2.10 -1.88; Cu -2.53 2.10 -1.87; Cu -0.01 2.46 3.03; Cu 2.52 -2.23 -2.04; Cu -2.53 -2.23 -2.04; Cu 2.52 -2.44 1.96; Cu -2.52 -2.45 1.96; Cu -0.01 0.67 -4.06; Cu 3.79 1.51 0.53; Cu 3.79 -0.03 -1.96; Cu 1.27 -1.59 3.83; Cu -1.27 -1.59 3.83; Cu 2.54 3.67 -0.06; Cu -2.55 3.67 -0.05; Cu 1.25 -1.54 -4.09; Cu -1.27 -1.54 -4.09; Cu 2.54 2.46 3.00; Cu -2.55 2.45 3.00; Cu 1.27 0.80 4.43; Cu -1.28 0.80 4.43; Cu 3.79 -2.91 -0.04; Cu 2.53 0.68 -4.03; Cu -2.54 0.68 -4.03; Cu 1.25 4.28 1.91; Cu -1.27 4.28 1.91; Cu 1.27 4.36 -2.06; Cu -1.28 4.36 -2.06; Cu 1.26 -4.45 -1.99; Cu 0.00 -5.03 0.22; Cu -1.27 -4.45 -1.99; Cu 1.27 2.85 -4.03; Cu -1.28 2.85 -4.03; Cu 1.27 -4.50 2.62; Cu -1.28 -4.50 2.61; Cu -0.01 -3.73 -4.10; Cu 3.79 -1.60 3.83; Cu 2.54 -5.04 0.22; Cu -2.54 -5.04 0.22; Cu 3.78 -1.52 -4.07; Cu 3.79 0.79 4.45; Cu -0.01 -0.91 5.83; Cu -0.01 -3.45 4.84; Cu 1.26 5.90 -0.01; Cu -1.27 5.90 -0.01; Cu 3.78 4.31 1.92; Cu 2.52 -3.71 -4.08; Cu -2.54 -3.71 -4.08; Cu 3.79 4.36 -2.06; Cu -0.01 -0.81 -6.10; Cu 1.25 3.17 5.13; Cu -1.28 3.17 5.13; Cu 3.79 -4.44 -1.99; Cu 3.79 2.85 -4.01; Cu -0.01 4.89 3.92; Cu 1.26 1.39 -6.10; Cu -1.28 1.39 -6.10; Cu 2.52 -0.91 5.84; Cu -2.53 -0.91 5.83; Cu 3.79 -4.49 2.62; Cu 2.52 -3.46 4.83; Cu -2.54 -3.46 4.83; Cu -0.01 5.07 -4.09; Cu 2.52 -0.81 -6.09; Cu -2.54 -0.81 -6.09; Cu -0.01 1.50 6.49; Cu 2.51 4.89 3.92; Cu -2.54 4.89 3.92; Cu -0.01 6.50 2.07; Cu 0.00 -6.58 -2.04; Cu 1.25 -2.99 -6.15; Cu -1.28 -2.99 -6.15; Cu 2.52 5.07 -4.09; Cu -2.54 5.07 -4.09; Cu 3.79 5.89 -0.01; Cu -0.01 3.57 -6.08; Cu 3.78 3.16 5.12; Cu 2.52 1.50 6.50; Cu -2.54 1.50 6.50; Cu 2.51 6.50 2.07; Cu -2.53 6.50 2.07; Cu 1.26 -5.88 -4.11; Cu -1.27 -5.88 -4.11; Cu 3.78 1.39 -6.08; Cu 2.52 -6.58 -2.04; Cu -2.53 -6.58 -2.04; Cu 2.52 3.58 -6.08; Cu -2.54 3.58 -6.08; Cu 1.25 -2.70 6.97; Cu -1.28 -2.70 6.97; Cu 3.78 -2.99 -6.15; Cu 1.25 -0.17 7.87; Cu -1.27 -0.17 7.87; Cu -0.01 -5.16 -6.20; Cu 3.78 -5.88 -4.11; Cu -0.01 3.94 7.15; Cu 1.25 -0.09 -8.11; Cu -1.28 -0.09 -8.11; Cu 1.26 5.67 5.89; Cu -1.27 5.67 5.89; Cu 3.78 -2.70 6.97; Cu -0.01 2.12 -8.16; Cu 2.52 -5.15 -6.20; Cu -2.54 -5.15 -6.19; Cu -0.02 -2.28 -8.20; Cu 0.00 7.29 4.38; Cu 2.52 3.94 7.14; Cu -2.54 3.94 7.14; Cu 3.78 -0.17 7.87; Cu 2.52 2.12 -8.16; Cu -2.54 2.12 -8.16; Cu 2.51 -2.28 -8.19; Cu 2.53 7.29 4.38; Cu -2.53 7.29 4.38; Cu -2.55 -2.28 -8.19; Cu 1.25 2.26 8.52; Cu -1.28 2.26 8.52; Cu 3.78 -0.09 -8.10; Cu 3.78 5.67 5.89; Cu -0.02 -1.95 9.01; Cu 1.25 4.27 -8.14; Cu -1.28 4.27 -8.14; Cu 1.25 -4.41 -8.32; Cu -1.28 -4.41 -8.32; Cu -0.01 -4.35 8.49; Cu 2.51 -1.95 9.01; Cu -2.54 -1.95 9.01; Cu 3.78 2.26 8.52; Cu 1.25 -7.36 -6.14; Cu -1.28 -7.36 -6.14; Cu 2.51 -4.35 8.49; Cu -2.54 -4.35 8.49; Cu 3.78 4.27 -8.14; Cu -0.01 0.63 9.92; Cu -0.02 0.61 -10.10; Cu 3.78 -4.41 -8.32; Cu -0.01 6.42 7.94; Cu 2.52 0.63 9.93; Cu -2.54 0.63 9.93; Cu 3.78 -7.36 -6.14; Cu 1.25 4.67 9.16; Cu -1.28 4.67 9.16; Cu 1.24 -1.57 -10.19; Cu 1.26 8.07 6.42; Cu -1.27 8.07 6.42; Cu -1.28 -1.57 -10.19; Cu 2.51 0.61 -10.10; Cu -2.55 0.61 -10.10; Cu 2.52 6.42 7.94; Cu -2.54 6.42 7.94; Cu -0.02 -6.64 -8.19; Cu 1.24 2.72 -10.32; Cu -1.28 2.72 -10.32; Cu 2.51 -6.64 -8.19; Cu -2.54 -6.64 -8.19; Cu 3.78 4.67 9.16; Cu 3.77 -1.57 -10.19; Cu 3.78 8.07 6.42; Cu -0.02 2.96 10.59; Cu 1.25 -1.16 10.96; Cu -1.28 -1.16 10.96; Cu 1.24 -3.56 10.52; Cu -1.28 -3.56 10.52; Cu -0.02 -3.76 -10.62; Cu 2.51 2.96 10.58; Cu -2.55 2.97 10.58; Cu 3.77 2.72 -10.32; Cu 2.51 -3.76 -10.62; Cu -2.55 -3.76 -10.62; Cu 3.78 -1.16 10.96; Cu 3.77 -3.56 10.52; Cu 1.24 -5.92 -10.22; Cu -1.28 -5.92 -10.22; Cu 1.24 0.09 -12.09; Cu -1.28 0.09 -12.09; Cu 1.24 1.36 12.13; Cu -1.28 1.36 12.13; Cu -0.02 5.35 11.13; Cu 3.77 -5.92 -10.22; Cu 1.25 7.19 10.08; Cu -1.28 7.19 10.08; Cu 2.51 5.35 11.13; Cu -2.55 5.36 11.13; Cu 3.77 0.09 -12.09; Cu 1.24 -2.41 -12.44; Cu -1.28 -2.41 -12.44; Cu 3.77 1.36 12.13; Cu 3.78 7.19 10.08; Cu -0.02 -8.20 -10.15; Cu 3.77 -2.41 -12.44; Cu 2.51 -8.20 -10.15; Cu -2.55 -8.20 -10.15; Cu -0.02 -6.73 -12.12; Cu 2.51 -6.73 -12.12; Cu -2.55 -6.73 -12.12; Cu -0.02 8.25 12.30; Cu 2.51 8.25 12.30; Cu -2.55 8.25 12.30; Cu 1.24 -8.91 -12.23; Cu -1.28 -8.91 -12.23; Cu 3.77 -8.91 -12.23"}, "run_times": ["relaxations with the learned potential PET-MAD, which propose the guest's sites, 3 runs (108 to 216 atoms): 149 to 881 s each on 16 vCPUs (AMD EPYC, Intel Xeon).", "r²SCAN relaxation, 4 runs (108 to 109 atoms): 95 to 320 s each on 8 vCPUs (AMD EPYC).", "r²SCAN single point, with a search for lower electronic states, in the DFT code (108 atoms): 354 s on 16 vCPUs (AMD EPYC).", "r²SCAN single point, with a search for lower electronic states, in the DFT code, 3 runs (108 to 216 atoms): 31 to 88 s each on one H200.", "PBEsol stresses of the perfect crystal, for its lattice, in the DFT code (1 atoms): 4 s on 16 vCPUs (AMD EPYC).", "PBEsol single point, with a search for lower electronic states, in the DFT code, 2 runs (108 atoms): 428 to 451 s each on 8 vCPUs (AMD EPYC).", "RPBE stresses of the perfect crystal, for its lattice, in the DFT code (1 atoms): 5 s on 16 vCPUs (AMD EPYC).", "RPBE single point, with a search for lower electronic states, in the DFT code, 2 runs (108 atoms): 426 to 662 s each on 8 vCPUs (AMD EPYC).", "r²SCAN relaxation (216 atoms): 10 s on one H200.", "r²SCAN relaxation, 12 runs (216 to 217 atoms): 198 to 693 s each on 16 vCPUs (AMD EPYC, Intel Xeon).", "r²SCAN single point, with a search for lower electronic states, in the DFT code, 7 runs (216 atoms): 665 to 2,207 s each on 32 vCPUs (AMD EPYC, Intel Xeon).", "PBEsol single point, with a search for lower electronic states, in the DFT code, 3 runs (216 to 217 atoms): 28 to 36 s each on one H100.", "PBEsol single point, with a search for lower electronic states, in the DFT code, 2 runs (216 atoms): 638 to 869 s each on 32 vCPUs (AMD EPYC 9755, Intel Xeon).", "RPBE single point, with a search for lower electronic states, in the DFT code, 3 runs (216 to 217 atoms): 30 to 49 s each on one H100.", "RPBE single point, with a search for lower electronic states, in the DFT code, 2 runs (216 atoms): 349 to 1,134 s each on 32 vCPUs (AMD EPYC, Intel Xeon).", "r²SCAN relaxation, 6 runs (216 to 217 atoms): 13 to 22 s each on one H100.", "r²SCAN single point, with a search for lower electronic states, in the DFT code, 3 runs (216 to 217 atoms): 78 to 91 s each on one H100."]}